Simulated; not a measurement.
{"formula": "La4Pd12Ge", "space_group": "Im-3m", "property": "orbital make-up of the electronic states", "method": {"name": "r²SCAN, with Löwdin's projections of the states", "program": "our DFT code", "known_error": "In our tests on 61 crystals, our DFT code and VASP agreed within 0.05 eV on a centre and 1 point on a share nine times in ten, but another choice of orbitals often changes a share by 10 to 60% of itself, and typically moves a centre by 0.1 eV, or by 0.3 for an early metal's d and 0.7 for a metal's p."}, "notes": ["Our DFT code projects the states on free atoms' orbitals, made orthogonal by Löwdin's method, and our own script averages over energy, so counts and shares are approximate.", "A shell's centre is the mean energy of the middle 80% of its filled states, over all its element's atoms, and its marks are the means around their 10% and 90% points. Its count includes its share of the bonds, so a formally empty shell has one too.", "Energies are from the Fermi level, and states are counted down to −12 eV, or −17 for La 5d, Ge 4s and Ge 4p. A shell may have gaps between its marks, so its centre is a mean and needn't be a level. Weight in a distant band can pull a mark far out, and the centre too.", "Densities of states are of both spins, and are converged to about 5%, except beside narrow peaks and in dips. Those at the Fermi level are averaged over about 0.1 eV, so beside a steep edge they take in its tail.", "The rest of the states lies in shells that aren't named, such as most elements' outer s, or in no orbital, as between the atoms. Most metals' empty p shells aren't projected on, so their neighbours' counts and shares take in part of that weight.", "The d shell of La is wide enough to take in part of the neighbours' states, so its weight in the filled states and at the Fermi level can be too high.", "The f shell of La is empty in the free atom, so its count is mixed in from other states, and its weight in the filled states and at the Fermi level depends much on the projection."], "structure": {"cell": {"a": 8.606}, "sites": [["La", "8c", 0.25, 0.25, 0.25], ["Pd", "12d", 0.25, 0, 0.5], ["Pd", "12e", 0.2893, 0, 0], ["Ge", "2a", 0, 0, 0]], "relaxed_in": "r²SCAN", "starting_structure": "a guess, made by putting other elements into another crystal's structure, and relaxing or resizing it with learned potentials"}, "values": {"filled_shells": {"La 5d": {"electrons_per_atom": 2.0, "centre_eV": -3.36, "lower_mark_eV": -5.0, "upper_mark_eV": -1.0}, "La 4f": {"electrons_per_atom": 0.2, "centre_eV": -2.88, "lower_mark_eV": -4.4, "upper_mark_eV": -1.0}, "Pd 4d": {"electrons_per_atom": 9.3, "centre_eV": -3.29, "lower_mark_eV": -4.7, "upper_mark_eV": -1.9}, "Ge 4s": {"electrons_per_atom": 1.3, "centre_eV": -9.72, "lower_mark_eV": -10.0, "upper_mark_eV": -5.1}, "Ge 4p": {"electrons_per_atom": 2.9, "centre_eV": -3.62, "lower_mark_eV": -5.5, "upper_mark_eV": -0.5}}, "states_at_the_fermi_level_per_eV_per_atom": 0.27, "mean_states_per_eV_per_atom_in_ranges_from_the_fermi_level": {"−1.5 to 0 eV": 0.34, "−0.3 to 0 eV": 0.22, "0 to 0.3 eV": 0.24, "0 to 1.5 eV": 0.51}, "shares_at_the_fermi_level_percent": {"Pd 4d": 31, "La 5d": 22, "Ge 4p": 15, "La 4f": 3, "the rest": 30}, "states_at_the_fermi_level_per_eV_per_atom_of_its_element": {"La 5d": 0.24, "La 4f": 0.036, "Pd 4d": 0.12, "Ge 4s": 0.018, "Ge 4p": 0.66}}, "ground_state": {"method": "r²SCAN", "program": "our DFT code", "energy_above_hull_meV_per_atom": 0, "magnetic_order": "none"}, "notes_on_the_results": {"notes": ["Within 1.5 eV of the Fermi level the density of states, per eV and atom and averaged over about 0.1 eV, is highest (1.16) at the lower end of that range. Within 1.5 eV of the Fermi level it is lowest (0.16) at −0.55 eV."]}, "run_times": {"this_property": ["Our DFT code, r²SCAN single point with density of states (17 atoms, 6×6×6 k-mesh, 11×11×11 k-mesh for the density of states): 37 s on 16 vCPUs (AMD EPYC)."]}}